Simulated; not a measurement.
{"material": "C2/m TiO(20-1) on P6₃/mmc InGaO₃(10-10)", "family": "metals on semiconductors and insulators", "design": {"substrate": "InGaO3", "film": "TiO", "fit": 1}, "method": "One abrupt interface between two stoichiometric slabs in vacuum, at 0 K, with the film strained to the substrate. Indices are on the axes of each space group's standard setting. Each crystal was relaxed beforehand in r²SCAN+rVV10 in VASP. The learned potential PET-MAD ranked its faces and endings, and with D3 chose the arrangement, and but for magnetic metals and some other magnets set the film's thinning and inner displacements and each slab's far face, which DFT holds as they are. r²SCAN+rVV10 in our DFT code (PAW, 480 eV, dipole correction) relaxed up to 6 Å on each side of the interface, and the same atoms of each slab alone, for up to three pairs of endings. The values are those of the pair with the highest work of separation less the cost of its two cuts, which is the potential's less what the bare slabs gain in DFT. Band edges are those of the unstrained bulk crystals in HSE06, plus any spin–orbit shift from r²SCAN in VASP, lined up by the atoms' potentials in each slab's middle, and followed to the interface along any field there.", "check_against_measurements": {"summary": "The barriers were compared with published measurements on 249 pairs, whatever face was measured and with a pair's two barriers related by its measured gap, and were 0.45 eV off for electrons and 0.53 for holes (root mean square), with the largest misses on wide gaps. Their differences between two substrates under one metal beat predicting none, though for electrons only narrowly without the gaps of over 5 eV, but those between two metals on one substrate didn't: they were 0.44 eV off against 0.38, though 70% of those measured at 0.2 eV or more had the right sign. The works were compared with those of 62 pairs, mostly from liquid drops on ceramics or glass and then raised by 28% (the median by which the solid metals' calculated surface energies exceed their liquids' measured surface tensions), and were 0.76 J/m² too high on average, most of all on nitrides, SiC and diamond, and their differences were worse than predicting none (1.04 against 0.54 J/m²). The dipole is unchecked. Where two metals' barriers were calculated to differ by 0.65 eV or more, the measured difference was typically a third of that, so a ranking of metals is the calculation's, and may not hold in real contacts. The 25 electron barriers that were calculated at 0.6 eV or less, with 1.5 eV or more for holes, were 0.5 eV too low on average. About a fifth of the library was added after this comparison: most of its magnets, ordered alloys and semimetals, every crystal of over 24 atoms, and those with Pr, Nd or a noble gas. Eleven electron barriers with those metals, seven of them Cr's, were then 0.77 eV off, or 0.43 without Cr on BN, which was 2.2 eV too low. Three more were stopped unfinished.", "properties": {"electron barrier": {"bar": "missed, with an error in a change of substrate of 0.63 eV, against a bar of 0.40 and 1.31 for predicting no change", "least_change_taken_as_resolved": "0.65 eV"}, "hole barrier": {"bar": "missed, with an error in a change of substrate of 0.80 eV, against a bar of 0.40 and 1.71 for predicting no change", "least_change_taken_as_resolved": "0.8 eV"}}, "failed": {"a barrier's change between two metals on one substrate": "an error of 0.44 eV, against a bar of 0.40 and 0.38 for predicting no change", "work of separation": "an error in a change of 1.04 J/m², against a bar of 0.45 and 0.54 for predicting no change"}}, "known_limit": "Against measurements of liquid metals on crystals with a gap, this method's works of separation did worse than predicting no change. They are those of ideal, clean faces, and can be many times the measured ones, above all on diamond, SiC and nitrides.", "warnings": ["Nothing tests how far the two crystals would react in time, or whether this interface could be grown. Other faces, endings or oxygen contents can give very different values."], "caution": "Some of these results are doubtful; see the notes after them.", "substrate": {"formula": "InGaO3", "space_group": "P6_3/mmc", "lattice_lengths_A": [3.322, 3.322, 12.027], "face": "(10-10)", "cells_in_the_ending": 1, "outer_planes_before_relaxing": "GaO₂, In₂O₂ at 1.0 Å, GaO₂ at 1.9 Å, GaO₂ at 2.9 Å", "on_the_relaxed_bare_face": "each element's outermost atom lies at a depth of 0.0 Å for O, 0.3 Å for Ga and 1.0 Å for In", "hse06_gap_eV": 3.3, "r2scan_rvv10_gap_without_spin_orbit_coupling_eV": 2.19, "spin_orbit_coupling_included": true, "bare_ionisation_energy_eV": 7.45, "bare_electron_affinity_eV": 4.15}, "film": {"formula": "TiO", "space_group": "C2/m", "lattice_lengths_A": [9.291, 4.128, 5.825], "face": "(20-1)", "cells_in_the_ending": 1, "outer_planes_before_relaxing": "Ti₃O₂, TiO₃ at 2.1 Å, Ti at 2.3 Å", "on_the_relaxed_bare_face": "each element's outermost atom lies at a depth of 0.0 Å for O and 0.4 Å for Ti", "note": "The lattice lengths are the unstrained crystal's, and the bare levels the strained film's.", "bare_work_function_eV": 2.78}, "fit": "3 cells of TiO(20-1) on 2 of InGaO₃(10-10), with [1-12] along [1-210], in 79.9 Å² and 230 atoms; the film is strained by +4.0% and −1.1% in the plane and −1.1% along its normal", "values": {"electron_barrier_eV": -0.21, "hole_barrier_eV": 3.51, "work_of_separation_J_per_m2": 2.04, "shortest_distance_across_A": 1.96, "interface_dipole_eV": -1.17}, "standard_errors": {"electron_barrier_eV": 0.21, "hole_barrier_eV": 0.21, "interface_dipole_eV": 0.21}, "definitions": {"electron_barrier_eV": "The substrate's conduction edge less the Fermi level.", "hole_barrier_eV": "The Fermi level less the substrate's valence edge.", "work_of_separation_J_per_m2": "The energy to part the interface into two relaxed slabs, with the film still strained.", "shortest_distance_across_A": "The shortest distance between an atom of the substrate and one of the film.", "interface_dipole_eV": "How far joining raises the film's levels against the substrate's, from where a common vacuum level puts them.", "standard_errors": "Rough allowances for tied endings, a field in a slab, charge in r²SCAN's bands or a semimetal's gap on the k-mesh. They aren't statistical, and leave out the method's own error."}, "search": ["the learned potential PET-MAD, with D3's dispersion, relaxed 32 placings of 2 pairs of endings, and has a work of separation of 2.22 J/m² for this one", "InGaO₃ ends, before relaxing and in one cell of its face, in GaO₂, In₂O₂ at 1.0 Å, GaO₂ at 1.9 Å, GaO₂ at 2.9 Å", "TiO ends, before relaxing and in one cell of its face, in Ti₃O₂, TiO₃ at 2.1 Å, Ti at 2.3 Å"], "other_endings": ["in the same DFT with TiO ending in TiO₃, Ti at 0.3 Å, Ti₃O₂ at 2.2 Å, which ranks 0.45 J/m² behind: electron barrier −0.24 eV, hole barrier 3.54 eV, dipole −1.33 eV and work of separation 1.55 J/m², with a bare work function of 2.58 eV for TiO and O–Ga nearest across (its joined cell's furthest atom, of Ti, moved 0.57 Å; less sure, for charge in r²SCAN's own bands and a negative barrier)"], "bonding": "shortest distance across 1.96 Å (Ti–O, the film's atom first); contacts within 1.17 times their covalent radii and 0.7 Å of both atoms' shortest: Ti–O 8.8 per nm² at 1.96–2.32 Å, O–Ga 1.3 per nm² at 1.99 Å, Ti–Ga 2.5 per nm² at 2.62–2.67 Å, Ti–In 1.3 per nm² at 2.89 Å", "structure": {"cell_A": [[-6.643, 0.0, 0.0], [-3.322, -12.027, 0.0], [0.0, 0.0, 44.8]], "symbols": "Ga O O In In O O Ga O O Ga O O In In O O Ga O O Ga O O In In O O Ga O O Ga O O In In O O Ga O O Ga O O In In O O Ga O O Ga O O In In O O Ga O O Ga O O In In O O Ga O O Ga O O In In O O Ga O O Ga O O In In O O Ga O O Ga O O In In O O Ga O O Ga O O In In O O Ga O O Ga O O In In O O Ga O O Ga O O In In O O Ga O O Ga O O In In O O Ga O O Ti O O O Ti O Ti Ti Ti O Ti O O O Ti O Ti Ti Ti O Ti O O O Ti O Ti Ti Ti O Ti O O O Ti O Ti Ti Ti O Ti O O O Ti O Ti Ti Ti O Ti O O O Ti O Ti Ti Ti O Ti O O O Ti O Ti Ti Ti O Ti O O O Ti O Ti Ti Ti O Ti O O O Ti O Ti Ti Ti O", "substrate_atoms": 140, "positions_from_the_learned_potential_A": [[-4.98, -9.02, 7.07], [-4.98, -10.84, 6.73], [-4.98, -7.21, 6.72], [-6.64, -11.84, 7.77], [-6.64, -6.22, 7.77], [-6.64, -3.0, 7.86], [-6.64, -9.02, 7.96], [-4.98, -3.01, 8.61], [-4.98, -0.89, 8.6], [-4.98, -5.13, 8.59], [-6.64, -9.02, 9.85], [-6.64, -10.96, 9.77], [-6.64, -7.08, 9.77], [-1.66, -0.05, 10.64], [-4.98, -5.97, 10.64], [-4.98, -3.01, 10.58], [-4.98, -9.02, 10.7], [-6.64, -3.01, 11.57], [-6.64, -1.06, 11.6], [-6.64, -4.96, 11.6], [-4.98, -9.02, 12.57], [-4.98, -10.98, 12.57], [-4.98, -7.07, 12.57], [-3.32, 0.0, 13.53], [-6.64, -6.01, 13.53], [-6.64, -3.01, 13.53], [-6.64, -9.02, 13.53], [-4.98, -3.01, 14.49], [-4.98, -1.05, 14.49], [-4.98, -4.96, 14.49], [-6.64, -9.02, 15.44], [-6.64, -10.98, 15.44], [-6.64, -7.07, 15.44], [-1.66, 0.0, 16.4], [-4.98, -6.01, 16.4], [-4.98, -3.01, 16.4], [-4.98, -9.02, 16.4], [-3.32, -3.01, 17.36], [-3.32, -1.05, 17.36], [-3.32, -4.96, 17.36], [-4.98, -9.02, 18.32], [-4.98, -10.98, 18.32], [-4.98, -7.07, 18.32], [-3.32, 0.0, 19.28], [-6.64, -6.01, 19.28], [-6.64, -3.01, 19.28], [-6.64, -9.02, 19.28], [-4.98, -3.01, 20.24], [-4.98, -1.05, 20.24], [-4.98, -4.96, 20.24], [-6.6, -8.99, 21.18], [-6.66, -10.97, 21.19], [-6.63, -7.04, 21.25], [-5.03, -12.0, 22.1], [-4.96, -6.0, 22.18], [-4.99, -3.06, 22.15], [-4.98, -9.05, 22.24], [-3.33, -3.09, 23.08], [-3.41, -1.1, 23.02], [-3.32, -5.02, 23.28], [-5.09, -9.09, 24.25], [-5.28, -10.99, 24.03], [-4.95, -7.19, 24.12], [-3.49, -0.22, 24.92], [-6.67, -6.16, 24.96], [-6.42, -2.74, 24.93], [-6.67, -8.83, 25.38], [-4.93, -3.3, 26.0], [-5.22, -0.31, 26.32], [-5.1, -5.18, 25.98], [-8.3, -9.02, 7.07], [-8.3, -10.84, 6.73], [-8.3, -7.21, 6.72], [-3.32, -11.84, 7.77], [-3.32, -6.22, 7.77], [-3.32, -3.0, 7.86], [-3.32, -9.02, 7.96], [-1.66, -3.01, 8.61], [-1.66, -0.89, 8.6], [-1.66, -5.13, 8.59], [-3.32, -9.02, 9.85], [-3.32, -10.96, 9.77], [-3.32, -7.08, 9.77], [-4.98, -0.05, 10.64], [-1.66, -5.97, 10.64], [-1.66, -3.01, 10.58], [-8.3, -9.02, 10.7], [-3.32, -3.01, 11.57], [-3.32, -1.06, 11.6], [-3.32, -4.96, 11.6], [-8.3, -9.02, 12.57], [-8.3, -10.98, 12.57], [-8.3, -7.07, 12.57], [-6.64, 0.0, 13.53], [-3.32, -6.01, 13.53], [-3.32, -3.01, 13.53], [-3.32, -9.02, 13.53], [-1.66, -3.01, 14.49], [-1.66, -1.05, 14.49], [-1.66, -4.96, 14.49], [-3.32, -9.02, 15.44], [-3.32, -10.98, 15.44], [-3.32, -7.07, 15.44], [-4.98, 0.0, 16.4], [-8.3, -6.01, 16.4], [-1.66, -3.01, 16.4], [-8.3, -9.02, 16.4], [-6.64, -3.01, 17.36], [-6.64, -1.05, 17.36], [-6.64, -4.96, 17.36], [-8.3, -9.02, 18.32], [-8.3, -10.98, 18.32], [-8.3, -7.07, 18.32], [-6.64, 0.0, 19.28], [-3.32, -6.01, 19.28], [-3.32, -3.01, 19.28], [-3.32, -9.02, 19.28], [-1.66, -3.01, 20.24], [-1.66, -1.05, 20.24], [-1.66, -4.96, 20.24], [-3.33, -9.0, 21.21], [-3.35, -10.95, 21.2], [-3.31, -7.05, 21.24], [-8.34, -11.97, 22.08], [-1.67, -5.96, 22.15], [-1.65, -3.03, 22.18], [-8.26, -9.04, 22.16], [-6.62, -2.96, 23.05], [-6.68, -0.93, 23.13], [-6.64, -4.97, 23.18], [-8.05, -9.04, 24.05], [-8.3, -10.89, 24.07], [-8.32, -7.18, 24.05], [-3.46, -11.73, 24.94], [-3.29, -6.42, 25.29], [-3.29, -2.82, 25.01], [-3.75, -9.61, 25.64], [-1.5, -2.83, 25.72], [-1.7, -0.86, 25.95], [-1.32, -4.71, 25.96], [-4.2, -7.84, 37.98], [-7.34, -4.48, 38.07], [-2.37, -7.24, 38.06], [-5.05, -5.95, 38.08], [-7.12, -6.61, 37.92], [-4.38, -7.91, 36.02], [-2.32, -7.2, 36.02], [-7.56, -4.58, 36.03], [-4.96, -5.91, 36.01], [-2.94, -5.22, 35.92], [-6.89, -6.55, 34.1], [-2.3, -7.2, 33.95], [-4.94, -5.9, 33.96], [-7.58, -4.58, 33.97], [-2.99, -5.24, 33.82], [-6.96, -6.59, 31.99], [-4.94, -5.9, 31.96], [-2.36, -7.25, 31.93], [-7.54, -4.58, 31.92], [-4.42, -7.92, 31.83], [-2.85, -5.24, 30.1], [-4.91, -5.9, 29.89], [-7.54, -4.58, 29.92], [-2.43, -7.27, 29.91], [-5.6, -3.94, 29.82], [-2.93, -5.18, 28.03], [-7.57, -4.71, 27.89], [-5.82, -1.71, 27.87], [-2.31, -7.22, 27.93], [-6.95, -6.63, 27.58], [-9.74, -11.85, 37.98], [-6.24, -8.49, 38.07], [-7.9, -11.25, 38.06], [-3.94, -9.96, 38.08], [-6.01, -10.61, 37.92], [-9.92, -11.92, 36.02], [-7.86, -11.21, 36.02], [-6.46, -8.59, 36.03], [-3.85, -9.92, 36.01], [-8.47, -9.23, 35.92], [-5.78, -10.56, 34.1], [-7.84, -11.21, 33.95], [-3.83, -9.91, 33.96], [-6.47, -8.59, 33.97], [-8.53, -9.25, 33.82], [-5.83, -10.56, 31.99], [-3.81, -9.89, 31.94], [-7.89, -11.21, 31.93], [-6.45, -8.59, 31.86], [-3.29, -11.88, 31.87], [-8.35, -9.21, 29.9], [-3.76, -9.85, 29.8], [-6.43, -8.58, 29.77], [-7.9, -11.22, 29.89], [-4.53, -7.97, 29.69], [-8.48, -9.26, 27.74], [-6.49, -8.64, 27.62], [-4.91, -5.86, 27.83], [-7.87, -11.27, 27.89], [-5.85, -10.6, 27.62], [-5.31, -3.83, 37.98], [-1.81, -0.47, 38.07], [-3.48, -3.23, 38.06], [-6.16, -1.94, 38.08], [-1.58, -2.6, 37.92], [-5.49, -3.9, 36.02], [-3.43, -3.19, 36.02], [-2.03, -0.57, 36.03], [-6.06, -1.9, 36.01], [-4.05, -1.21, 35.92], [-1.36, -2.54, 34.1], [-3.41, -3.19, 33.95], [-6.05, -1.89, 33.96], [-2.04, -0.58, 33.97], [-4.1, -1.23, 33.82], [-1.41, -2.56, 32.01], [-6.04, -1.86, 31.96], [-3.48, -3.23, 31.98], [-1.98, -0.56, 31.92], [-5.53, -3.89, 31.91], [-3.92, -1.17, 30.12], [-5.97, -1.84, 29.89], [-1.94, -0.53, 29.92], [-3.53, -3.26, 30.01], [-3.32, -11.86, 29.74], [-3.8, -1.19, 28.08], [-1.89, -0.45, 27.92], [-3.86, -9.8, 27.56], [-3.36, -3.17, 28.13], [-1.35, -2.64, 27.7]], "relaxed_positions_A": [[-4.98, -9.02, 7.07], [-4.98, -10.84, 6.73], [-4.98, -7.21, 6.72], [-6.64, -11.84, 7.77], [-6.64, -6.22, 7.77], [-6.64, -3.0, 7.86], [-6.64, -9.02, 7.96], [-4.98, -3.01, 8.61], [-4.98, -0.89, 8.6], [-4.98, -5.13, 8.59], [-6.64, -9.02, 9.85], [-6.64, -10.96, 9.77], [-6.64, -7.08, 9.77], [-1.66, -0.05, 10.64], [-4.98, -5.97, 10.64], [-4.98, -3.01, 10.58], [-4.98, -9.02, 10.7], [-6.64, -3.01, 11.57], [-6.64, -1.06, 11.6], [-6.64, -4.96, 11.6], [-4.98, -9.02, 12.57], [-4.98, -10.98, 12.57], [-4.98, -7.07, 12.57], [-3.32, 0.0, 13.53], [-6.64, -6.01, 13.53], [-6.64, -3.01, 13.53], [-6.64, -9.02, 13.53], [-4.98, -3.01, 14.49], [-4.98, -1.05, 14.49], [-4.98, -4.96, 14.49], [-6.64, -9.02, 15.44], [-6.64, -10.98, 15.44], [-6.64, -7.07, 15.44], [-1.66, 0.0, 16.4], [-4.98, -6.01, 16.4], [-4.98, -3.01, 16.4], [-4.98, -9.02, 16.4], [-3.32, -3.01, 17.36], [-3.32, -1.05, 17.36], [-3.32, -4.96, 17.36], [-4.98, -9.02, 18.32], [-4.98, -10.98, 18.32], [-4.98, -7.07, 18.32], [-3.32, 0.0, 19.28], [-6.64, -6.01, 19.28], [-6.64, -3.01, 19.28], [-6.64, -9.02, 19.28], [-4.98, -3.01, 20.24], [-4.98, -1.05, 20.24], [-4.98, -4.96, 20.24], [-6.59, -8.99, 21.19], [-6.66, -10.96, 21.17], [-6.62, -7.04, 21.24], [-5.03, -11.98, 22.11], [-4.95, -6.02, 22.2], [-4.99, -3.04, 22.14], [-4.97, -9.06, 22.23], [-3.33, -3.08, 23.09], [-3.4, -1.09, 23.01], [-3.32, -5.01, 23.26], [-5.09, -9.1, 24.33], [-5.3, -10.98, 24.03], [-4.94, -7.22, 24.12], [-3.48, -0.25, 24.93], [-6.68, -6.17, 24.98], [-6.43, -2.75, 24.94], [-6.68, -8.8, 25.42], [-4.97, -3.35, 26.01], [-5.21, -0.29, 26.3], [-5.08, -5.24, 25.99], [-8.3, -9.02, 7.07], [-8.3, -10.84, 6.73], [-8.3, -7.21, 6.72], [-3.32, -11.84, 7.77], [-3.32, -6.22, 7.77], [-3.32, -3.0, 7.86], [-3.32, -9.02, 7.96], [-1.66, -3.01, 8.61], [-1.66, -0.89, 8.6], [-1.66, -5.13, 8.59], [-3.32, -9.02, 9.85], [-3.32, -10.96, 9.77], [-3.32, -7.08, 9.77], [-4.98, -0.05, 10.64], [-1.66, -5.97, 10.64], [-1.66, -3.01, 10.58], [-8.3, -9.02, 10.7], [-3.32, -3.01, 11.57], [-3.32, -1.06, 11.6], [-3.32, -4.96, 11.6], [-8.3, -9.02, 12.57], [-8.3, -10.98, 12.57], [-8.3, -7.07, 12.57], [-6.64, 0.0, 13.53], [-3.32, -6.01, 13.53], [-3.32, -3.01, 13.53], [-3.32, -9.02, 13.53], [-1.66, -3.01, 14.49], [-1.66, -1.05, 14.49], [-1.66, -4.96, 14.49], [-3.32, -9.02, 15.44], [-3.32, -10.98, 15.44], [-3.32, -7.07, 15.44], [-4.98, 0.0, 16.4], [-8.3, -6.01, 16.4], [-1.66, -3.01, 16.4], [-8.3, -9.02, 16.4], [-6.64, -3.01, 17.36], [-6.64, -1.05, 17.36], [-6.64, -4.96, 17.36], [-8.3, -9.02, 18.32], [-8.3, -10.98, 18.32], [-8.3, -7.07, 18.32], [-6.64, 0.0, 19.28], [-3.32, -6.01, 19.28], [-3.32, -3.01, 19.28], [-3.32, -9.02, 19.28], [-1.66, -3.01, 20.24], [-1.66, -1.05, 20.24], [-1.66, -4.96, 20.24], [-3.33, -9.0, 21.22], [-3.34, -10.95, 21.18], [-3.31, -7.05, 21.22], [-8.34, -11.96, 22.09], [-1.67, -5.96, 22.16], [-1.64, -3.03, 22.17], [-8.26, -9.05, 22.15], [-6.61, -2.96, 23.06], [-6.69, -0.93, 23.12], [-6.63, -4.97, 23.19], [-8.05, -9.03, 24.06], [-8.3, -10.88, 24.07], [-8.3, -7.17, 24.01], [-3.46, -11.71, 24.96], [-3.3, -6.49, 25.33], [-3.28, -2.8, 25.01], [-3.8, -9.64, 25.71], [-1.51, -2.82, 25.73], [-1.67, -0.84, 25.98], [-1.31, -4.7, 25.99], [-4.16, -7.83, 38.0], [-7.3, -4.47, 38.09], [-2.32, -7.23, 38.09], [-5.0, -5.94, 38.1], [-7.07, -6.59, 37.95], [-4.33, -7.9, 36.05], [-2.27, -7.19, 36.05], [-7.52, -4.57, 36.05], [-4.91, -5.9, 36.03], [-2.89, -5.21, 35.95], [-6.85, -6.54, 34.12], [-2.26, -7.19, 33.98], [-4.89, -5.89, 33.99], [-7.53, -4.57, 33.99], [-2.94, -5.23, 33.84], [-6.94, -6.58, 32.0], [-4.91, -5.89, 32.0], [-2.34, -7.26, 31.95], [-7.54, -4.58, 31.96], [-4.39, -7.91, 31.84], [-2.83, -5.24, 30.13], [-4.88, -5.89, 29.94], [-7.56, -4.56, 29.94], [-2.49, -7.3, 29.92], [-5.66, -3.93, 29.81], [-2.96, -5.23, 28.07], [-7.62, -4.69, 27.92], [-5.84, -1.77, 27.97], [-2.29, -7.22, 27.94], [-6.97, -6.63, 27.63], [-9.69, -11.84, 38.0], [-6.19, -8.48, 38.09], [-7.86, -11.24, 38.09], [-3.89, -9.95, 38.1], [-5.96, -10.6, 37.95], [-9.87, -11.91, 36.05], [-7.81, -11.2, 36.05], [-6.41, -8.57, 36.05], [-3.8, -9.91, 36.03], [-8.43, -9.21, 35.95], [-5.74, -10.54, 34.12], [-7.79, -11.2, 33.98], [-3.79, -9.9, 33.99], [-6.42, -8.58, 33.99], [-8.48, -9.24, 33.84], [-5.81, -10.55, 32.01], [-3.78, -9.87, 31.98], [-7.86, -11.19, 31.94], [-6.45, -8.59, 31.92], [-3.25, -11.87, 31.87], [-8.32, -9.2, 29.9], [-3.73, -9.84, 29.83], [-6.45, -8.58, 29.79], [-7.95, -11.25, 29.91], [-4.6, -7.98, 29.69], [-8.51, -9.28, 27.78], [-6.51, -8.65, 27.65], [-4.97, -5.82, 27.92], [-7.97, -11.3, 27.89], [-5.91, -10.63, 27.67], [-5.26, -3.82, 38.0], [-1.76, -0.46, 38.09], [-3.43, -3.22, 38.09], [-6.11, -1.93, 38.1], [-1.54, -2.58, 37.95], [-5.44, -3.89, 36.05], [-3.38, -3.18, 36.05], [-1.98, -0.56, 36.05], [-6.02, -1.89, 36.03], [-4.0, -1.2, 35.95], [-1.31, -2.53, 34.12], [-3.36, -3.18, 33.98], [-6.0, -1.88, 33.99], [-2.0, -0.56, 33.99], [-4.05, -1.22, 33.84], [-1.38, -2.55, 32.03], [-5.99, -1.85, 32.0], [-3.44, -3.23, 32.01], [-1.97, -0.55, 31.96], [-5.5, -3.89, 31.92], [-3.88, -1.18, 30.18], [-5.95, -1.83, 29.95], [-1.95, -0.55, 29.94], [-3.57, -3.28, 30.04], [-3.37, -11.87, 29.72], [-3.83, -1.2, 28.13], [-1.88, -0.47, 27.95], [-3.93, -9.83, 27.67], [-3.45, -3.2, 28.14], [-1.41, -2.66, 27.71]], "largest_force_eV_per_A": 0.033}, "notes_on_the_results": {"warnings": ["The Fermi level has reached r²SCAN's own conduction band, whose carriers hold it back, so the barriers are less sure. The edges are read just behind the relaxed atoms.", "A negative barrier's size isn't reliable, since the edges were corrected after the charge had settled, and the k-mesh misses the band's extremum. It means that there is little or no barrier, and that the other is about the gap.", "The crystals have begun to react or mix, and the values include that. These atoms have lost at least half of their shortest bonds to their own crystal, and are bonded to the other: 1 O of InGaO₃ (from Ga to Ti)."]}, "run_times": ["structure search with the learned potential PET-MAD and D3 (230 atoms): 608 s on 16 vCPUs (AMD EPYC).", "r²SCAN+rVV10 potentials and edges of a bulk crystal in our DFT code (10 atoms): 6 s on 16 vCPUs (AMD EPYC).", "HSE06 band edges of a bulk crystal in our DFT code (10 atoms): 8 s on 16 vCPUs (AMD EPYC).", "r²SCAN+rVV10 relaxation of a slab in our DFT code, 5 runs (90 to 230 atoms): 143 to 2,060 s each on 16 vCPUs (Intel Xeon).", "r²SCAN+rVV10 single point of a slab in our DFT code, 2 runs (230 atoms): 487 to 603 s each on 60 vCPUs (Intel Xeon).", "r²SCAN+rVV10 single point of a slab in our DFT code, 3 runs (90 to 140 atoms): 199 to 774 s each on 16 vCPUs (Intel Xeon)."]}